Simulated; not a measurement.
{"series": "Diffusion of N along grain boundaries of Ti (hcp)", "what_changes": "the boundary", "about": "These values are gathered from the members' own records, and the series may have further members that aren't given here. A pair of members is compared in the methods that have both. The methods disagree on it if two put it in opposite orders, each by more than any stated margin, and it's otherwise too close to tell if one is within that margin. Signs are counted likewise. A percentage is null where the mean size is within the margin. Agreement between methods doesn't show that they're right.", "quantities": [{"quantity": "activation energy in the easiest direction, in eV", "methods_and_checks": ["r²SCAN forms and saddles in the DFT code, from a learned potential's search, with the other methods as single points on those structures, scaled to their own lattices. They're at 0 K, with one defect in a small periodic cell. Each activation energy counts from the lowest state in its own cell, so a boundary that binds the mover can have a higher one than the crystal and still carry more. H, B, C, N and O were made to travel only as interstitials. This sort missed its lab check, of activation energies in metals. Differences between guests in one metal were off by 0.41 eV, or 148% of their measured size. Differences between metals' self-diffusion were off by 0.50 eV, or 54% of their measured size. Most guests' measurements are of the triple product, which includes segregation, and were compared with the route's top over the guest in the perfect crystal. The median of three of our higher-energy boundaries stood for a polycrystal. Each was taken in its easiest direction, though a real polycrystal needs the harder ones too."], "members": [{"member": "(10-11)[1-210] symmetric tilt boundary", "r²SCAN": 2.17, "PBEsol": 2.06, "RPBE": 2.0}, {"member": "(11-21)[1-100] symmetric tilt boundary", "note": "For N on a site, at the boundary: in its lowest form the two sides have sheared by 0.4 Å, which one defect couldn't do to a wide boundary, so its energy depends on the cell's coverage. For N on a site, at the boundary: the final single point at its lowest form is magnetic, which lowers it by 0.10 eV in r²SCAN, and it wasn't relaxed in that state. For N as an interstitial, at the boundary: at its highest point in either direction the two sides have sheared by 0.5 Å, which one defect couldn't do to a wide boundary, so that barrier may depend on the cell's width.", "r²SCAN": 1.93, "PBEsol": 1.92, "RPBE": 2.02}, {"member": "(10-12)[1-210] symmetric tilt boundary", "note": "For N on a site, at the boundary: in r²SCAN, the cell without the defect is magnetic, which may be an artefact. For N as an interstitial, at the boundary: in r²SCAN, the cell without the defect is magnetic, which may be an artefact. For N as an interstitial, at the boundary: the final single point at its highest point along [1-210] is magnetic, which lowers it by 0.06 eV in r²SCAN, and it wasn't relaxed in that state.", "r²SCAN": 1.71, "PBEsol": 1.62, "RPBE": 1.61}], "agreement": {"margin": 0.05, "all methods": {"on_each_member's_sign": {"agree": 3, "disagree": 0}, "on_each_pair's_order": {"agree": 2, "disagree": 0, "too_close_to_tell": 1}}, "PBEsol against r²SCAN": {"on_each_member's_sign": {"agree": 3, "disagree": 0}, "on_each_pair's_order": {"agree": 3, "disagree": 0}, "mean_difference": -0.07, "mean_absolute_difference_as_percent_of_the_mean_size": 3.6, "mean_absolute_difference_in_changes_between_members_as_percent_of_their_mean_size": 21.7}, "RPBE against r²SCAN": {"on_each_member's_sign": {"agree": 3, "disagree": 0}, "on_each_pair's_order": {"agree": 2, "disagree": 0, "too_close_to_tell": 1}, "mean_difference": -0.06, "mean_absolute_difference_as_percent_of_the_mean_size": 6.2, "mean_absolute_difference_in_changes_between_members_as_percent_of_their_mean_size": 56.5}}}, {"quantity": "segregation energy of the lowest state, in eV (negative where it's bound)", "methods_and_checks": ["r²SCAN forms and saddles in the DFT code, from a learned potential's search, with the other methods as single points on those structures, scaled to their own lattices. They're at 0 K, with one defect in a small periodic cell. Each activation energy counts from the lowest state in its own cell, so a boundary that binds the mover can have a higher one than the crystal and still carry more. H, B, C, N and O were made to travel only as interstitials. This sort missed its lab check, of activation energies in metals. Differences between guests in one metal were off by 0.41 eV, or 148% of their measured size. Differences between metals' self-diffusion were off by 0.50 eV, or 54% of their measured size. Most guests' measurements are of the triple product, which includes segregation, and were compared with the route's top over the guest in the perfect crystal. The median of three of our higher-energy boundaries stood for a polycrystal. Each was taken in its easiest direction, though a real polycrystal needs the harder ones too."], "members": [{"member": "(10-11)[1-210] symmetric tilt boundary", "r²SCAN": -0.06, "PBEsol": -0.04, "RPBE": -0.05}, {"member": "(11-21)[1-100] symmetric tilt boundary", "note": "For N on a site, at the boundary: in its lowest form the two sides have sheared by 0.4 Å, which one defect couldn't do to a wide boundary, so its energy depends on the cell's coverage. For N on a site, at the boundary: the final single point at its lowest form is magnetic, which lowers it by 0.10 eV in r²SCAN, and it wasn't relaxed in that state. For N as an interstitial, at the boundary: at its highest point in either direction the two sides have sheared by 0.5 Å, which one defect couldn't do to a wide boundary, so that barrier may depend on the cell's width.", "r²SCAN": 0.06, "PBEsol": -0.04, "RPBE": -0.1}, {"member": "(10-12)[1-210] symmetric tilt boundary", "note": "For N on a site, at the boundary: in r²SCAN, the cell without the defect is magnetic, which may be an artefact. For N as an interstitial, at the boundary: in r²SCAN, the cell without the defect is magnetic, which may be an artefact. For N as an interstitial, at the boundary: the final single point at its highest point along [1-210] is magnetic, which lowers it by 0.06 eV in r²SCAN, and it wasn't relaxed in that state.", "r²SCAN": -0.1, "PBEsol": -0.07, "RPBE": -0.08}], "agreement": {"margin": 0.05, "all methods": {"on_each_member's_sign": {"agree": 1, "disagree": 1, "too_close_to_tell": 1}, "on_each_pair's_order": {"agree": 0, "disagree": 0, "too_close_to_tell": 3}}, "PBEsol against r²SCAN": {"on_each_member's_sign": {"agree": 1, "disagree": 0, "too_close_to_tell": 2}, "on_each_pair's_order": {"agree": 0, "disagree": 0, "too_close_to_tell": 3}, "mean_difference": -0.0167, "mean_absolute_difference_as_percent_of_the_mean_size": 68.2, "mean_absolute_difference_in_changes_between_members_as_percent_of_their_mean_size": 81.2}, "RPBE against r²SCAN": {"on_each_member's_sign": {"agree": 1, "disagree": 1, "too_close_to_tell": 1}, "on_each_pair's_order": {"agree": 0, "disagree": 0, "too_close_to_tell": 3}, "mean_difference": -0.0433, "mean_absolute_difference_as_percent_of_the_mean_size": 86.4, "mean_absolute_difference_in_changes_between_members_as_percent_of_their_mean_size": 112.5}}}, {"quantity": "activation energy in the easiest direction less the perfect crystal's, in eV", "methods_and_checks": ["r²SCAN forms and saddles in the DFT code, from a learned potential's search, with the other methods as single points on those structures, scaled to their own lattices. They're at 0 K, with one defect in a small periodic cell. Each activation energy counts from the lowest state in its own cell, so a boundary that binds the mover can have a higher one than the crystal and still carry more. H, B, C, N and O were made to travel only as interstitials. This sort missed its lab check, of activation energies in metals. Differences between guests in one metal were off by 0.41 eV, or 148% of their measured size. Differences between metals' self-diffusion were off by 0.50 eV, or 54% of their measured size. Most guests' measurements are of the triple product, which includes segregation, and were compared with the route's top over the guest in the perfect crystal. The median of three of our higher-energy boundaries stood for a polycrystal. Each was taken in its easiest direction, though a real polycrystal needs the harder ones too."], "members": [{"member": "(10-11)[1-210] symmetric tilt boundary", "r²SCAN": -0.34, "PBEsol": -0.32, "RPBE": -0.3}, {"member": "(11-21)[1-100] symmetric tilt boundary", "note": "For N on a site, at the boundary: in its lowest form the two sides have sheared by 0.4 Å, which one defect couldn't do to a wide boundary, so its energy depends on the cell's coverage. For N on a site, at the boundary: the final single point at its lowest form is magnetic, which lowers it by 0.10 eV in r²SCAN, and it wasn't relaxed in that state. For N as an interstitial, at the boundary: at its highest point in either direction the two sides have sheared by 0.5 Å, which one defect couldn't do to a wide boundary, so that barrier may depend on the cell's width.", "r²SCAN": -0.57, "PBEsol": -0.46, "RPBE": -0.28}, {"member": "(10-12)[1-210] symmetric tilt boundary", "note": "For N on a site, at the boundary: in r²SCAN, the cell without the defect is magnetic, which may be an artefact. For N as an interstitial, at the boundary: in r²SCAN, the cell without the defect is magnetic, which may be an artefact. For N as an interstitial, at the boundary: the final single point at its highest point along [1-210] is magnetic, which lowers it by 0.06 eV in r²SCAN, and it wasn't relaxed in that state.", "r²SCAN": -0.79, "PBEsol": -0.76, "RPBE": -0.7}], "agreement": {"margin": 0.05, "all methods": {"on_each_member's_sign": {"agree": 3, "disagree": 0}, "on_each_pair's_order": {"agree": 2, "disagree": 0, "too_close_to_tell": 1}}, "PBEsol against r²SCAN": {"on_each_member's_sign": {"agree": 3, "disagree": 0}, "on_each_pair's_order": {"agree": 3, "disagree": 0}, "mean_difference": 0.0533, "mean_absolute_difference_as_percent_of_the_mean_size": 9.4, "mean_absolute_difference_in_changes_between_members_as_percent_of_their_mean_size": 20.0}, "RPBE against r²SCAN": {"on_each_member's_sign": {"agree": 3, "disagree": 0}, "on_each_pair's_order": {"agree": 2, "disagree": 0, "too_close_to_tell": 1}, "mean_difference": 0.14, "mean_absolute_difference_as_percent_of_the_mean_size": 24.7, "mean_absolute_difference_in_changes_between_members_as_percent_of_their_mean_size": 55.6}}}, {"quantity": "activation energy of that mover's dilute flux in the easiest direction less the perfect crystal's, in eV (with the segregation energy counted)", "methods_and_checks": ["r²SCAN forms and saddles in the DFT code, from a learned potential's search, with the other methods as single points on those structures, scaled to their own lattices. They're at 0 K, with one defect in a small periodic cell. Each activation energy counts from the lowest state in its own cell, so a boundary that binds the mover can have a higher one than the crystal and still carry more. H, B, C, N and O were made to travel only as interstitials. This sort missed its lab check, of activation energies in metals. Differences between guests in one metal were off by 0.41 eV, or 148% of their measured size. Differences between metals' self-diffusion were off by 0.50 eV, or 54% of their measured size. Most guests' measurements are of the triple product, which includes segregation, and were compared with the route's top over the guest in the perfect crystal. The median of three of our higher-energy boundaries stood for a polycrystal. Each was taken in its easiest direction, though a real polycrystal needs the harder ones too."], "members": [{"member": "(10-11)[1-210] symmetric tilt boundary", "r²SCAN": -0.4, "PBEsol": -0.36, "RPBE": -0.35}, {"member": "(11-21)[1-100] symmetric tilt boundary", "note": "For N on a site, at the boundary: in its lowest form the two sides have sheared by 0.4 Å, which one defect couldn't do to a wide boundary, so its energy depends on the cell's coverage. For N on a site, at the boundary: the final single point at its lowest form is magnetic, which lowers it by 0.10 eV in r²SCAN, and it wasn't relaxed in that state. For N as an interstitial, at the boundary: at its highest point in either direction the two sides have sheared by 0.5 Å, which one defect couldn't do to a wide boundary, so that barrier may depend on the cell's width.", "r²SCAN": -0.51, "PBEsol": -0.51, "RPBE": -0.39}, {"member": "(10-12)[1-210] symmetric tilt boundary", "note": "For N on a site, at the boundary: in r²SCAN, the cell without the defect is magnetic, which may be an artefact. For N as an interstitial, at the boundary: in r²SCAN, the cell without the defect is magnetic, which may be an artefact. For N as an interstitial, at the boundary: the final single point at its highest point along [1-210] is magnetic, which lowers it by 0.06 eV in r²SCAN, and it wasn't relaxed in that state.", "r²SCAN": -0.89, "PBEsol": -0.83, "RPBE": -0.78}], "agreement": {"margin": 0.05, "all methods": {"on_each_member's_sign": {"agree": 3, "disagree": 0}, "on_each_pair's_order": {"agree": 2, "disagree": 0, "too_close_to_tell": 1}}, "PBEsol against r²SCAN": {"on_each_member's_sign": {"agree": 3, "disagree": 0}, "on_each_pair's_order": {"agree": 3, "disagree": 0}, "mean_difference": 0.0333, "mean_absolute_difference_as_percent_of_the_mean_size": 5.6, "mean_absolute_difference_in_changes_between_members_as_percent_of_their_mean_size": 12.2}, "RPBE against r²SCAN": {"on_each_member's_sign": {"agree": 3, "disagree": 0}, "on_each_pair's_order": {"agree": 2, "disagree": 0, "too_close_to_tell": 1}, "mean_difference": 0.0933, "mean_absolute_difference_as_percent_of_the_mean_size": 15.6, "mean_absolute_difference_in_changes_between_members_as_percent_of_their_mean_size": 14.3}}}]}